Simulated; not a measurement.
{"material": "P2₁2₁2 Pd₇Se₄(010) on I4₁/amd TiO₂(101)", "family": "metals on semiconductors and insulators", "design": {"substrate": "TiO2 I4_1/amd", "film": "Pd7Se4", "fit": 1}, "method": "One abrupt interface between two stoichiometric slabs in vacuum, at 0 K, with the film strained to the substrate. Indices are on the axes of each space group's standard setting. Each crystal was relaxed beforehand in r²SCAN+rVV10 in VASP. The learned potential PET-MAD ranked its faces and endings, and with D3 chose the arrangement, and but for magnetic metals and some other magnets set the film's thinning and inner displacements and each slab's far face, which DFT holds as they are. r²SCAN+rVV10 in our DFT code (PAW, 480 eV, dipole correction) relaxed up to 6 Å on each side of the interface, and the same atoms of each slab alone, for up to three pairs of endings. The values are those of the pair with the highest work of separation less the cost of its two cuts, which is the potential's less what the bare slabs gain in DFT. That pair's bare film is then compared, by its shape, with a table, made once beforehand, of the substrates that this library's calculations relaxed for the same cut of its face. Here the most like of them lies clearly above the lowest in a cell that tiles this one, of those with no more paired anions. So the film is also started from that lowest slab, strained to fit, and relaxed and run in the same way as the search's. It ends 0.26 J/m² lower, so the work of separation, the film's bare levels and the dipole are that film's. Band edges are those of the unstrained bulk crystals in HSE06, plus any spin–orbit shift, lined up by the atoms' potentials in each slab's middle, and followed to the interface along any field there.", "check_against_measurements": {"summary": "The barriers were compared with published measurements on 249 pairs, whatever face was measured and with a pair's two barriers related by its measured gap, and were 0.45 eV off for electrons and 0.53 for holes (root mean square), with the largest misses on wide gaps. Their differences between two substrates under one metal beat predicting none, though for electrons only narrowly without the gaps of over 5 eV, but those between two metals on one substrate didn't: they were 0.44 eV off against 0.38, though 70% of those measured at 0.2 eV or more had the right sign. The works were compared with those of 62 pairs, mostly from liquid drops on ceramics or glass and then raised by 28% (the median by which the solid metals' calculated surface energies exceed their liquids' measured surface tensions), and were 0.76 J/m² too high on average, most of all on nitrides, SiC and diamond, and their differences were worse than predicting none (1.04 against 0.54 J/m²). The dipole is unchecked. Where two metals' barriers were calculated to differ by 0.65 eV or more, the measured difference was typically a third of that, so a ranking of metals is the calculation's, and may not hold in real contacts. The 25 electron barriers that were calculated at 0.6 eV or less, with 1.5 eV or more for holes, were 0.5 eV too low on average. About a fifth of the library was added after this comparison: most of its magnets, ordered alloys and semimetals, every crystal of over 24 atoms, and those with Pr, Nd or a noble gas. Eleven electron barriers with those metals, seven of them Cr's, were then 0.77 eV off, or 0.43 without Cr on BN, which was 2.2 eV too low. Three more were stopped unfinished.", "properties": {"electron barrier": {"bar": "missed, with an error in a change of substrate of 0.63 eV, against a bar of 0.40 and 1.31 for predicting no change", "least_change_taken_as_resolved": "0.65 eV"}, "hole barrier": {"bar": "missed, with an error in a change of substrate of 0.80 eV, against a bar of 0.40 and 1.71 for predicting no change", "least_change_taken_as_resolved": "0.8 eV"}}, "failed": {"a barrier's change between two metals on one substrate": "an error of 0.44 eV, against a bar of 0.40 and 0.38 for predicting no change", "work of separation": "an error in a change of 1.04 J/m², against a bar of 0.45 and 0.54 for predicting no change"}}, "known_limit": "Against measurements of liquid metals on crystals with a gap, this method's works of separation did worse than predicting no change. They are those of ideal, clean faces, and can be many times the measured ones, above all on diamond, SiC and nitrides. Our DFT code often warns that a k-mesh, which is shifted off Γ, lacks the crystal's symmetry. For 107 bulk crystals with that warning, the HSE06 gaps were within 0.1 eV of VASP's. Its effect on the slabs is untested.", "warnings": ["Nothing tests how far the two crystals would react in time, or whether this interface could be grown. Other faces, endings or oxygen contents can give very different values."], "caution": "Some of these results are doubtful; see the notes after them.", "substrate": {"formula": "TiO2", "space_group": "I4_1/amd", "lattice_lengths_A": [3.785, 3.785, 9.516], "face": "(101)", "cells_in_the_ending": 1, "outer_planes_before_relaxing": "O, TiO at 0.8 Å, TiO at 1.5 Å, O at 2.3 Å", "on_the_relaxed_bare_face": "each element's outermost atom lies at a depth of 0.0 Å for O and 0.8 Å for Ti", "hse06_gap_eV": 3.59, "r2scan_rvv10_gap_without_spin_orbit_coupling_eV": 2.48, "spin_orbit_coupling_included": false, "bare_ionisation_energy_eV": 8.53, "bare_electron_affinity_eV": 4.94}, "film": {"formula": "Pd7Se4", "space_group": "P2_12_12", "lattice_lengths_A": [6.988, 10.298, 5.315], "face": "(010)", "cells_in_the_ending": 1, "outer_planes_before_relaxing": "Pd, Pd at 0.5 Å, PdSe₂ at 1.4 Å, Pd at 2.2 Å", "on_the_relaxed_bare_face": "each element's outermost atom lies at a depth of 0.0 Å for Se and 0.2 Å for Pd", "note": "The lattice lengths are the unstrained crystal's, and the bare levels the strained film's.", "bare_work_function_eV": 5.12}, "fit": "2 cells of Pd₇Se₄(010) on 4 of TiO₂(101), with [001] along [1-1-1], in 77.5 Å² and 210 atoms; the film is strained by +3.1% and +1.2% in the plane and −3.2% along its normal", "values": {"electron_barrier_eV": 0.24, "hole_barrier_eV": 3.35, "work_of_separation_J_per_m2": null, "shortest_distance_across_A": 2.18, "interface_dipole_eV": -0.06}, "standard_errors": {"electron_barrier_eV": 0.2, "hole_barrier_eV": 0.2, "interface_dipole_eV": 0.2}, "definitions": {"electron_barrier_eV": "The substrate's conduction edge less the Fermi level.", "hole_barrier_eV": "The Fermi level less the substrate's valence edge.", "work_of_separation_J_per_m2": "The energy to part the interface into two relaxed slabs, with the film still strained.", "shortest_distance_across_A": "The shortest distance between an atom of the substrate and one of the film.", "interface_dipole_eV": "How far joining raises the film's levels against the substrate's, from where a common vacuum level puts them.", "standard_errors": "Rough allowances for tied endings, a field in a slab, charge in r²SCAN's bands or a semimetal's gap on the k-mesh. They aren't statistical, and leave out the method's own error."}, "search": ["TiO₂ ends, before relaxing and in one cell of its face, in O, TiO at 0.8 Å, TiO at 1.5 Å, O at 2.3 Å", "Pd₇Se₄ ends, before relaxing and in one cell of its face, in Pd, Pd at 0.5 Å, PdSe₂ at 1.4 Å, Pd at 2.2 Å", "Pd₇Se₄ is chiral, and the search may have laid it in either hand"], "other_endings": ["with Pd₇Se₄ ending in PdSe, PdSe at 0.6 Å, Pd at 1.5 Å, Pd at 2.0 Å, the search's own cells rank 0.23 J/m² behind in the same DFT, and that pair was taken no further"], "bonding": "shortest distance across 2.18 Å (Pd–O, the film's atom first); contacts within 1.17 times their covalent radii and 0.7 Å of both atoms' shortest: Pd–O 6.4 per nm² at 2.18–2.32 Å, Pd–Ti 5.2 per nm² at 2.71–2.96 Å", "structure": {"cell_A": [[1.893, 5.121, 0.0], [-13.249, 5.121, 0.0], [0.0, 0.0, 50.4]], "symbols": "O Ti O O Ti O O Ti O O Ti O O Ti O O Ti O O Ti O O Ti O O Ti O O Ti O O Ti O O Ti O O Ti O O Ti O O Ti O O Ti O O Ti O O Ti O O Ti O O Ti O O Ti O O Ti O O Ti O O Ti O O Ti O O Ti O O Ti O O Ti O O Ti O O Ti O O Ti O O Ti O O Ti O O Ti O O Ti O O Ti O O Ti O O Ti O O Ti O O Ti O O Ti O O Ti O O Ti O O Ti O O Ti O O Ti O O Ti O O Ti O Se Pd Pd Se Pd Pd Pd Se Se Pd Pd Se Pd Pd Se Pd Pd Pd Se Se Pd Pd Se Pd Pd Se Pd Pd Pd Se Se Pd Pd Se Pd Pd Se Pd Pd Pd Se Se Pd Pd Se Pd Pd Se Pd Pd Pd Se Se Pd Pd Se Pd Pd Se Pd Pd Pd Se Se Pd Pd", "substrate_atoms": 144, "positions_from_the_learned_potential_A": [[-9.47, 6.07, 7.65], [-9.47, 7.68, 8.51], [-7.57, 8.18, 8.29], [-11.36, 4.52, 9.06], [-9.47, 4.89, 9.07], [-9.47, 6.75, 10.02], [-9.46, 4.5, 11.11], [-9.46, 6.26, 11.91], [-7.57, 6.66, 12.04], [-9.46, 8.14, 12.59], [-7.57, 8.51, 12.74], [-9.46, 5.23, 13.47], [-7.57, 8.17, 14.64], [-9.46, 4.9, 15.38], [-7.57, 5.26, 15.52], [-9.46, 6.74, 16.11], [-7.57, 7.11, 16.26], [-9.46, 3.83, 16.99], [-7.57, 6.77, 18.16], [-7.57, 8.62, 18.89], [-9.46, 8.99, 19.04], [-9.46, 5.34, 19.63], [-7.57, 5.71, 19.77], [-7.57, 7.55, 20.51], [-7.57, 5.38, 21.68], [-7.57, 7.22, 22.41], [-9.46, 7.56, 22.57], [-9.46, 3.94, 23.1], [-9.47, 9.44, 23.22], [-7.54, 6.1, 24.04], [-9.43, 8.98, 25.13], [-7.57, 5.74, 25.98], [-9.45, 6.14, 26.01], [-7.57, 7.56, 26.94], [-9.48, 8.04, 26.68], [-11.36, 4.6, 27.46], [-5.68, 6.07, 7.65], [-5.68, 7.68, 8.51], [-5.68, 3.06, 8.29], [-7.57, 4.52, 9.06], [-5.69, 4.89, 9.07], [-5.68, 6.75, 10.02], [-5.68, 4.5, 11.11], [-5.67, 6.26, 11.91], [-3.79, 6.66, 12.04], [-7.57, 3.02, 12.59], [-5.68, 3.39, 12.74], [-5.68, 5.23, 13.47], [-5.68, 3.05, 14.64], [-5.68, 4.9, 15.38], [-3.79, 5.26, 15.52], [-5.68, 6.74, 16.11], [-3.79, 7.11, 16.26], [-5.68, 3.83, 16.99], [-3.79, 6.77, 18.16], [-5.68, 3.5, 18.89], [-7.57, 3.86, 19.04], [-5.68, 5.34, 19.63], [-3.79, 5.71, 19.77], [-5.68, 2.43, 20.51], [-3.79, 5.38, 21.68], [-3.79, 7.22, 22.41], [-5.68, 7.57, 22.56], [-5.68, 3.93, 23.15], [-7.58, 4.32, 23.21], [-3.79, 6.11, 24.04], [-7.64, 3.88, 25.15], [-3.79, 5.78, 25.99], [-5.69, 6.15, 26.09], [-5.69, 2.52, 26.74], [-7.57, 2.97, 26.7], [-7.56, 4.61, 27.5], [-0.0, 0.95, 7.65], [-0.0, 2.56, 8.51], [-11.36, 8.18, 8.29], [-0.0, 4.52, 9.06], [-11.36, 10.01, 9.07], [-0.0, 1.63, 10.02], [-11.36, 9.62, 11.11], [0.0, 1.14, 11.91], [-11.36, 6.66, 12.04], [-0.0, 3.02, 12.59], [-11.36, 8.51, 12.74], [-0.0, 0.11, 13.47], [-11.36, 8.17, 14.64], [-11.36, 10.02, 15.38], [-11.36, 5.26, 15.52], [-0.0, 1.62, 16.11], [-11.36, 7.11, 16.26], [-11.36, 8.95, 16.99], [-11.36, 6.77, 18.16], [-11.36, 8.62, 18.89], [0.0, 3.86, 19.04], [-0.0, 0.22, 19.63], [-11.36, 5.71, 19.77], [-11.36, 7.55, 20.51], [-11.36, 5.38, 21.68], [-11.36, 7.22, 22.41], [-0.01, 2.45, 22.56], [-11.35, 9.06, 23.11], [-0.01, 4.33, 23.22], [-11.38, 6.1, 24.03], [0.04, 3.88, 25.14], [-11.35, 5.73, 25.98], [0.0, 1.0, 26.08], [-11.35, 7.56, 26.85], [0.05, 2.92, 26.65], [-0.04, 4.61, 27.5], [-1.9, 6.07, 7.65], [-3.79, 2.56, 8.51], [-1.89, 3.06, 8.29], [-3.79, 4.52, 9.06], [-1.9, 4.89, 9.07], [-3.79, 1.63, 10.02], [-1.89, 4.5, 11.11], [-1.89, 6.26, 11.91], [-1.89, 1.54, 12.04], [-3.79, 3.02, 12.59], [-1.89, 3.39, 12.74], [-1.89, 5.23, 13.47], [-1.89, 3.05, 14.64], [-1.89, 4.9, 15.38], [0.0, 5.26, 15.52], [-3.79, 1.62, 16.11], [-1.89, 1.99, 16.26], [-1.89, 3.83, 16.99], [-1.89, 1.65, 18.16], [-1.89, 3.5, 18.89], [-3.79, 3.86, 19.04], [-1.89, 5.34, 19.63], [0.0, 5.71, 19.77], [-1.89, 2.43, 20.51], [0.0, 5.38, 21.68], [-1.89, 2.1, 22.41], [-3.79, 2.46, 22.56], [-1.89, 3.94, 23.14], [-3.79, 4.33, 23.22], [-1.92, 0.98, 24.04], [-3.78, 3.91, 25.16], [-0.02, 5.76, 26.01], [-1.91, 6.14, 26.11], [-1.89, 2.48, 26.75], [-3.79, 2.98, 26.7], [-3.81, 4.64, 27.54], [-3.0, 6.39, 42.75], [-2.61, 2.14, 42.45], [-5.87, 3.39, 42.06], [-0.37, 3.05, 42.2], [-3.36, 4.51, 41.26], [-0.67, 5.1, 40.82], [-5.87, 5.28, 39.94], [-6.84, 2.68, 39.94], [-3.13, 2.35, 39.99], [-3.17, 6.17, 39.12], [-1.65, 3.74, 38.64], [-4.7, 4.78, 37.77], [-0.38, 1.3, 37.68], [-3.74, 2.55, 37.24], [-0.71, 5.43, 37.19], [-4.37, 6.67, 36.3], [-0.45, 3.39, 35.82], [-1.89, 5.83, 34.98], [-2.83, 3.26, 34.98], [-6.49, 3.65, 35.02], [-4.55, 4.93, 34.16], [0.53, 4.79, 33.7], [-3.03, 6.31, 32.8], [-2.61, 2.13, 32.75], [-5.92, 3.4, 32.22], [-0.43, 3.16, 32.22], [-3.29, 4.4, 31.32], [-0.55, 5.23, 30.87], [-5.64, 5.4, 30.18], [-6.64, 2.58, 29.95], [-3.09, 2.34, 30.01], [-3.02, 6.11, 29.15], [-1.47, 3.66, 28.85], [-9.62, 8.95, 42.75], [-9.24, 4.7, 42.45], [-12.5, 5.95, 42.06], [-6.99, 5.61, 42.2], [-9.98, 7.07, 41.26], [-7.3, 7.66, 40.82], [0.75, 2.72, 39.94], [-0.22, 0.11, 39.94], [-9.75, 4.91, 39.99], [-9.79, 8.73, 39.12], [-8.27, 6.3, 38.64], [-11.32, 7.34, 37.77], [-7.01, 3.86, 37.68], [-10.37, 5.11, 37.24], [-7.34, 7.99, 37.19], [-10.99, 9.23, 36.3], [-7.08, 5.95, 35.82], [-8.51, 8.39, 34.98], [-9.46, 5.82, 34.98], [0.14, 1.09, 35.02], [-11.18, 7.49, 34.16], [-6.08, 7.36, 33.69], [-9.68, 8.94, 32.84], [-9.22, 4.72, 32.72], [-12.57, 6.02, 32.29], [-6.98, 5.69, 32.22], [-9.96, 7.04, 31.39], [-7.13, 7.77, 30.86], [0.88, 2.79, 30.11], [-0.06, 0.26, 30.03], [-9.63, 4.97, 30.17], [-9.72, 8.76, 29.44], [-8.28, 6.39, 28.83]], "relaxed_positions_A": [[-9.47, 6.07, 7.65], [-9.47, 7.68, 8.51], [-7.57, 8.18, 8.29], [-11.36, 4.52, 9.06], [-9.47, 4.89, 9.07], [-9.47, 6.75, 10.02], [-9.46, 4.5, 11.11], [-9.46, 6.26, 11.91], [-7.57, 6.66, 12.04], [-9.46, 8.14, 12.59], [-7.57, 8.51, 12.74], [-9.46, 5.23, 13.47], [-7.57, 8.17, 14.64], [-9.46, 4.9, 15.38], [-7.57, 5.26, 15.52], [-9.46, 6.74, 16.11], [-7.57, 7.11, 16.26], [-9.46, 3.83, 16.99], [-7.57, 6.77, 18.16], [-7.57, 8.62, 18.89], [-9.46, 8.99, 19.04], [-9.46, 5.34, 19.63], [-7.57, 5.71, 19.77], [-7.57, 7.55, 20.51], [-7.57, 5.38, 21.68], [-7.57, 7.22, 22.41], [-9.46, 7.57, 22.56], [-9.46, 3.94, 23.11], [-9.47, 9.45, 23.25], [-7.55, 6.11, 24.03], [-9.43, 9.01, 25.16], [-7.57, 5.76, 25.98], [-9.46, 6.16, 26.04], [-7.57, 7.59, 26.95], [-9.49, 8.07, 26.73], [-11.37, 4.64, 27.49], [-5.68, 6.07, 7.65], [-5.68, 7.68, 8.51], [-5.68, 3.06, 8.29], [-7.57, 4.52, 9.06], [-5.69, 4.89, 9.07], [-5.68, 6.75, 10.02], [-5.68, 4.5, 11.11], [-5.67, 6.26, 11.91], [-3.79, 6.66, 12.04], [-7.57, 3.02, 12.59], [-5.68, 3.39, 12.74], [-5.68, 5.23, 13.47], [-5.68, 3.05, 14.64], [-5.68, 4.9, 15.38], [-3.79, 5.26, 15.52], [-5.68, 6.74, 16.11], [-3.79, 7.11, 16.26], [-5.68, 3.83, 16.99], [-3.79, 6.77, 18.16], [-5.68, 3.5, 18.89], [-7.57, 3.86, 19.04], [-5.68, 5.34, 19.63], [-3.79, 5.71, 19.77], [-5.68, 2.43, 20.51], [-3.79, 5.38, 21.68], [-3.79, 7.22, 22.41], [-5.68, 7.58, 22.54], [-5.68, 3.93, 23.14], [-7.58, 4.33, 23.23], [-3.79, 6.12, 24.04], [-7.63, 3.9, 25.16], [-3.8, 5.79, 25.99], [-5.7, 6.17, 26.1], [-5.7, 2.52, 26.76], [-7.57, 2.99, 26.71], [-7.55, 4.63, 27.51], [-0.0, 0.95, 7.65], [-0.0, 2.56, 8.51], [-11.36, 8.18, 8.29], [-0.0, 4.52, 9.06], [-11.36, 10.01, 9.07], [-0.0, 1.63, 10.02], [-11.36, 9.62, 11.11], [0.0, 1.14, 11.91], [-11.36, 6.66, 12.04], [0.0, 3.02, 12.59], [-11.36, 8.51, 12.74], [0.0, 0.11, 13.47], [-11.36, 8.17, 14.64], [-11.36, 10.02, 15.38], [-11.36, 5.26, 15.52], [0.0, 1.62, 16.11], [-11.36, 7.11, 16.26], [-11.36, 8.95, 16.99], [-11.36, 6.77, 18.16], [-11.36, 8.62, 18.89], [0.0, 3.86, 19.04], [0.0, 0.22, 19.63], [-11.36, 5.71, 19.77], [-11.36, 7.55, 20.51], [-11.36, 5.38, 21.68], [-11.36, 7.22, 22.41], [-0.01, 2.46, 22.54], [-11.35, 9.06, 23.13], [-0.0, 4.33, 23.24], [-11.38, 6.12, 24.03], [0.03, 3.91, 25.15], [-11.35, 5.75, 26.0], [-0.0, 1.03, 26.09], [-11.36, 7.59, 26.86], [0.03, 2.95, 26.68], [-0.03, 4.65, 27.5], [-1.9, 6.07, 7.65], [-3.79, 2.56, 8.51], [-1.89, 3.06, 8.29], [-3.79, 4.52, 9.06], [-1.9, 4.89, 9.07], [-3.79, 1.63, 10.02], [-1.89, 4.5, 11.11], [-1.89, 6.26, 11.91], [-1.89, 1.54, 12.04], [-3.79, 3.02, 12.59], [-1.89, 3.39, 12.74], [-1.89, 5.23, 13.47], [-1.89, 3.05, 14.64], [-1.89, 4.9, 15.38], [0.0, 5.26, 15.52], [-3.79, 1.62, 16.11], [-1.89, 1.99, 16.26], [-1.89, 3.83, 16.99], [-1.89, 1.65, 18.16], [-1.89, 3.5, 18.89], [-3.79, 3.86, 19.04], [-1.89, 5.34, 19.63], [0.0, 5.71, 19.77], [-1.89, 2.43, 20.51], [0.0, 5.38, 21.68], [-1.89, 2.1, 22.41], [-3.79, 2.46, 22.54], [-1.9, 3.94, 23.14], [-3.79, 4.33, 23.24], [-1.91, 1.0, 24.03], [-3.8, 3.92, 25.17], [-0.01, 5.78, 26.01], [-1.92, 6.15, 26.11], [-1.91, 2.5, 26.73], [-3.8, 2.99, 26.71], [-3.83, 4.65, 27.53], [-2.98, 6.4, 42.78], [-2.6, 2.14, 42.48], [-5.86, 3.39, 42.09], [-0.35, 3.05, 42.23], [-3.35, 4.51, 41.29], [-0.66, 5.1, 40.85], [-5.86, 5.28, 39.97], [-6.83, 2.68, 39.98], [-3.11, 2.35, 40.03], [-3.16, 6.17, 39.15], [-1.63, 3.74, 38.67], [-4.69, 4.78, 37.8], [-0.37, 1.3, 37.71], [-3.73, 2.55, 37.28], [-0.7, 5.43, 37.22], [-4.36, 6.67, 36.34], [-0.44, 3.39, 35.85], [-1.87, 5.83, 35.01], [-2.82, 3.26, 35.01], [-6.47, 3.65, 35.05], [-4.54, 4.93, 34.19], [0.56, 4.78, 33.73], [-3.01, 6.3, 32.82], [-2.6, 2.12, 32.76], [-5.88, 3.41, 32.26], [-0.42, 3.16, 32.25], [-3.28, 4.38, 31.34], [-0.57, 5.24, 30.89], [-5.62, 5.41, 30.22], [-6.66, 2.6, 29.99], [-3.1, 2.34, 29.98], [-3.02, 6.08, 29.16], [-1.4, 3.64, 28.87], [-9.61, 8.96, 42.78], [-9.23, 4.7, 42.48], [-12.48, 5.95, 42.09], [-6.98, 5.61, 42.23], [-9.97, 7.07, 41.29], [-7.28, 7.66, 40.85], [0.77, 2.72, 39.97], [-0.2, 0.12, 39.98], [-9.74, 4.91, 40.03], [-9.78, 8.73, 39.15], [-8.26, 6.3, 38.67], [-11.31, 7.34, 37.8], [-7.0, 3.86, 37.71], [-10.35, 5.11, 37.28], [-7.32, 8.0, 37.22], [-10.98, 9.23, 36.34], [-7.06, 5.95, 35.85], [-8.5, 8.39, 35.01], [-9.44, 5.82, 35.01], [0.15, 1.09, 35.05], [-11.16, 7.5, 34.19], [-6.04, 7.35, 33.71], [-9.64, 8.93, 32.86], [-9.19, 4.68, 32.76], [-12.55, 6.02, 32.33], [-6.98, 5.7, 32.24], [-9.94, 6.98, 31.47], [-7.18, 7.78, 30.86], [0.92, 2.79, 30.18], [-0.05, 0.22, 30.08], [-9.63, 4.99, 30.13], [-9.72, 8.68, 29.48], [-8.23, 6.37, 28.79]], "largest_force_eV_per_A": 0.036}, "notes_on_the_results": {"warnings": ["The Fermi level has reached r²SCAN's own conduction band, whose carriers hold it back, so the barriers are less sure. The edges are read just behind the relaxed atoms.", "Alone, the slab of Pd₇Se₄ has rearranged, moving an atom of Pd by 2.8 Å. Its bare levels are that slab's, and the work is measured against it.", "The joined cell is the search's own, and wasn't started again from the lower bare film, so it may not be the lowest. A lower one would have a higher work, and could have another line-up and dipole.", "The comparison with measurements had each search's own bare slabs and joined cell, so it doesn't test a work that is found this way."], "why_null": "Values of work_of_separation_J_per_m2 that aren't known to be sound are left out."}, "run_times": ["structure search with the learned potential PET-MAD and D3 (210 atoms): 570 s on 16 vCPUs (AMD EPYC).", "r²SCAN+rVV10 potentials and edges of a bulk crystal in our DFT code (6 atoms): 7 s on 16 vCPUs (Intel Xeon).", "HSE06 band edges of a bulk crystal in our DFT code (6 atoms): 8 s on 16 vCPUs (AMD EPYC).", "r²SCAN+rVV10 relaxation of a slab in our DFT code, 5 runs (66 to 210 atoms): 86 to 1,139 s each on 16 vCPUs (AMD EPYC).", "r²SCAN+rVV10 single point of a slab in our DFT code, 5 runs (66 to 210 atoms): 46 to 757 s each on 16 vCPUs (AMD EPYC, Intel Xeon).", "r²SCAN+rVV10 relaxation of the film that starts from the table's slab in our DFT code (66 atoms): 161 s on 16 vCPUs (Intel Xeon).", "r²SCAN+rVV10 single point of the film that starts from the table's slab in our DFT code (66 atoms): 113 s on 16 vCPUs (Intel Xeon).", "HSE06 band edges of TiO₂, at listed points and over the zone, in our DFT code (6 atoms): 12 s on 16 vCPUs (AMD EPYC)."]}